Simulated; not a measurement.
{"series": "Selective deposition: MoCl₅ [molybdenum pentachloride] on a layer of each inhibitor on W(110), with half a layer of O in threefold hollows (2×1)", "what_changes": "the inhibitor", "about": "These values are gathered from the members' own records, and the series may have further members that aren't given here. A pair of members is compared in the methods that have both. The methods disagree on it if two put it in opposite orders, each by more than any stated margin, and it's otherwise too close to tell if one is within that margin. Signs are counted likewise. A percentage is null where the mean size is within the margin. Agreement between methods doesn't show that they're right.", "quantities": [{"quantity": "the whole precursor's adsorption energy on the full layer, in eV", "methods_and_checks": ["Plane-wave PAW DFT on slabs in the DFT code. Learned potentials proposed the structures, r²SCAN+rVV10 converged them, and any other method is a single point on those. Energies have no zero-point terms. Each member has the fastest of its searched reactions, by transition-state theory at 250 °C and 10 Pa, so the sort can change along the series. A product can fall back until its by-product leaves, or until a further step uses it up, which is assumed to take a second. An H atom that splits off an arriving molecule on a metal is assumed not to return. The layer is one packing in a small periodic cell, on an ideal slab, and a missing molecule repeats in every cell. A real layer has a range of gaps, and boundaries and dirt, and can spread aside to make room. A co-reactant can also change it, as by hydrolysing a silane's remaining ligands. So these numbers don't say whether a real film grows. No barrier in a layer has been checked against a measurement. Forty cases on layers were searched again, from another seed and with twice the effort. In r²SCAN+rVV10, 76 bound states moved by 0.06 eV on average (5% of the binding), and three were lower by 0.2 to 0.9 eV. 126 reactions' tops moved by 0.15 eV (13% of their mean distance from the gas's level): 12 were lower by 0.2 to 1.3 eV, and 14 higher by 0.2 to 1.0. So the fastest rate at 250 °C moved over a hundredfold on 17 of 75 faces. Both searches share their potentials and their rules for sites, and can miss the same path. These are calculated steps on ideal slabs, and no forecast of whether or where a film grows, even where the methods agree. A rule that we built on such steps called 22 of 50 published cases of selective deposition rightly (44%), where always saying “no selectivity” gets 25."], "members": [{"member": "BuSH [butanethiol]", "note": "It's held by a transfer of charge, with no bond, and so this depends on its coverage.", "r²SCAN+rVV10": -1.49, "rev-vdW-DF2": -1.14, "optB88-vdW": -1.37}, {"member": "SiMe₃(NMe₂) [(dimethylamino)trimethylsilane]", "note": "No sound bound state of the whole precursor was found, but a pose reacted as DFT relaxed it."}, {"member": "aniline", "note": "It's held by a transfer of charge, with no bond, and so this depends on its coverage.", "r²SCAN+rVV10": -1.0, "rev-vdW-DF2": -0.79, "optB88-vdW": -0.98}], "agreement": {"margin": 0.1, "all methods": {"on_each_member's_sign": {"agree": 2, "disagree": 0}, "on_each_pair's_order": {"agree": 1, "disagree": 0}}, "rev-vdW-DF2 against r²SCAN+rVV10": {"on_each_member's_sign": {"agree": 2, "disagree": 0}, "on_each_pair's_order": {"agree": 1, "disagree": 0}, "mean_difference": 0.28, "mean_absolute_difference_as_percent_of_the_mean_size": 22.5, "mean_absolute_difference_in_changes_between_members_as_percent_of_their_mean_size": 28.6}, "optB88-vdW against r²SCAN+rVV10": {"on_each_member's_sign": {"agree": 2, "disagree": 0}, "on_each_pair's_order": {"agree": 1, "disagree": 0}, "mean_difference": 0.07, "mean_absolute_difference_as_percent_of_the_mean_size": 5.6, "mean_absolute_difference_in_changes_between_members_as_percent_of_their_mean_size": 20.4}}}, {"quantity": "the energy of the fastest reaction's top on the full layer, from the reactants, in eV"}, {"quantity": "the whole precursor's adsorption energy on the layer with one molecule missing, in eV", "methods_and_checks": ["Plane-wave PAW DFT on slabs in the DFT code. Learned potentials proposed the structures, r²SCAN+rVV10 converged them, and any other method is a single point on those. Energies have no zero-point terms. Each member has the fastest of its searched reactions, by transition-state theory at 250 °C and 10 Pa, so the sort can change along the series. A product can fall back until its by-product leaves, or until a further step uses it up, which is assumed to take a second. An H atom that splits off an arriving molecule on a metal is assumed not to return. The layer is one packing in a small periodic cell, on an ideal slab, and a missing molecule repeats in every cell. A real layer has a range of gaps, and boundaries and dirt, and can spread aside to make room. A co-reactant can also change it, as by hydrolysing a silane's remaining ligands. So these numbers don't say whether a real film grows. No barrier in a layer has been checked against a measurement. Forty cases on layers were searched again, from another seed and with twice the effort. In r²SCAN+rVV10, 76 bound states moved by 0.06 eV on average (5% of the binding), and three were lower by 0.2 to 0.9 eV. 126 reactions' tops moved by 0.15 eV (13% of their mean distance from the gas's level): 12 were lower by 0.2 to 1.3 eV, and 14 higher by 0.2 to 1.0. So the fastest rate at 250 °C moved over a hundredfold on 17 of 75 faces. Both searches share their potentials and their rules for sites, and can miss the same path. These are calculated steps on ideal slabs, and no forecast of whether or where a film grows, even where the methods agree. A rule that we built on such steps called 22 of 50 published cases of selective deposition rightly (44%), where always saying “no selectivity” gets 25."], "members": [{"member": "BuSH [butanethiol]", "note": "It's held by a transfer of charge, with no bond, and so this depends on its coverage.", "r²SCAN+rVV10": -1.87, "rev-vdW-DF2": -1.4, "optB88-vdW": -1.7}, {"member": "SiMe₃(NMe₂) [(dimethylamino)trimethylsilane]", "r²SCAN+rVV10": -3.75, "rev-vdW-DF2": -3.11, "optB88-vdW": -3.05}, {"member": "aniline", "r²SCAN+rVV10": -2.49, "rev-vdW-DF2": -1.92, "optB88-vdW": -2.19}], "agreement": {"margin": 0.1, "all methods": {"on_each_member's_sign": {"agree": 3, "disagree": 0}, "on_each_pair's_order": {"agree": 3, "disagree": 0}}, "rev-vdW-DF2 against r²SCAN+rVV10": {"on_each_member's_sign": {"agree": 3, "disagree": 0}, "on_each_pair's_order": {"agree": 3, "disagree": 0}, "mean_difference": 0.56, "mean_absolute_difference_as_percent_of_the_mean_size": 20.7, "mean_absolute_difference_in_changes_between_members_as_percent_of_their_mean_size": 9.0}, "optB88-vdW against r²SCAN+rVV10": {"on_each_member's_sign": {"agree": 3, "disagree": 0}, "on_each_pair's_order": {"agree": 3, "disagree": 0}, "mean_difference": 0.39, "mean_absolute_difference_as_percent_of_the_mean_size": 14.4, "mean_absolute_difference_in_changes_between_members_as_percent_of_their_mean_size": 28.2}}}]}